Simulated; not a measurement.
{"series": "Selective deposition: Hf(MeCp)₂Me(OMe) [methoxo(methyl)bis(methylcyclopentadienyl)hafnium] on a layer of BuSH [butanethiol] on each surface", "what_changes": "the surface", "about": "These values are gathered from the members' own records, and the series may have further members that aren't given here. A pair of members is compared in the methods that have both. The methods disagree on it if two put it in opposite orders, each by more than any stated margin, and it's otherwise too close to tell if one is within that margin. Signs are counted likewise. A percentage is null where the mean size is within the margin. Agreement between methods doesn't show that they're right.", "quantities": [{"quantity": "the whole precursor's adsorption energy on the full layer, in eV", "methods_and_checks": ["Plane-wave PAW DFT on slabs in the DFT code. Learned potentials proposed the structures, r²SCAN+rVV10 converged them, and any other method is a single point on those. Energies have no zero-point terms. Each member has the fastest of its searched reactions, by transition-state theory at 250 °C and 10 Pa, so the sort can change along the series. A product can fall back until its by-product leaves, or until a further step uses it up, which is assumed to take a second. An H atom that splits off an arriving molecule on a metal is assumed not to return. The layer is one packing in a small periodic cell, on an ideal slab, and a missing molecule repeats in every cell. A real layer has a range of gaps, and boundaries and dirt, and can spread aside to make room. A co-reactant can also change it, as by hydrolysing a silane's remaining ligands. So these numbers don't say whether a real film grows. No barrier in a layer has been checked against a measurement. Forty cases on layers were searched again, from another seed and with twice the effort. In r²SCAN+rVV10, 76 bound states moved by 0.06 eV on average (5% of the binding), and three were lower by 0.2 to 0.9 eV. 126 reactions' tops moved by 0.15 eV (13% of their mean distance from the gas's level): 12 were lower by 0.2 to 1.3 eV, and 14 higher by 0.2 to 1.0. So the fastest rate at 250 °C moved over a hundredfold on 17 of 75 faces. Both searches share their potentials and their rules for sites, and can miss the same path. These are calculated steps on ideal slabs, and no forecast of whether or where a film grows, even where the methods agree. A rule that we built on such steps called 22 of 50 published cases of selective deposition rightly (44%), where always saying “no selectivity” gets 25."], "members": [{"member": "amorphous HfO₂ with 6.7 OH per nm²", "r²SCAN+rVV10": -1.05, "rev-vdW-DF2": -0.92, "optB88-vdW": -1.32, "HSE06-D3(BJ)": -1.09, "ωB97M-V": -1.25}]}, {"quantity": "the energy of the fastest reaction's top on the full layer, from the reactants, in eV"}, {"quantity": "the whole precursor's adsorption energy on the layer with one molecule missing, in eV", "methods_and_checks": ["Plane-wave PAW DFT on slabs in the DFT code. Learned potentials proposed the structures, r²SCAN+rVV10 converged them, and any other method is a single point on those. Energies have no zero-point terms. Each member has the fastest of its searched reactions, by transition-state theory at 250 °C and 10 Pa, so the sort can change along the series. A product can fall back until its by-product leaves, or until a further step uses it up, which is assumed to take a second. An H atom that splits off an arriving molecule on a metal is assumed not to return. The layer is one packing in a small periodic cell, on an ideal slab, and a missing molecule repeats in every cell. A real layer has a range of gaps, and boundaries and dirt, and can spread aside to make room. A co-reactant can also change it, as by hydrolysing a silane's remaining ligands. So these numbers don't say whether a real film grows. No barrier in a layer has been checked against a measurement. Forty cases on layers were searched again, from another seed and with twice the effort. In r²SCAN+rVV10, 76 bound states moved by 0.06 eV on average (5% of the binding), and three were lower by 0.2 to 0.9 eV. 126 reactions' tops moved by 0.15 eV (13% of their mean distance from the gas's level): 12 were lower by 0.2 to 1.3 eV, and 14 higher by 0.2 to 1.0. So the fastest rate at 250 °C moved over a hundredfold on 17 of 75 faces. Both searches share their potentials and their rules for sites, and can miss the same path. These are calculated steps on ideal slabs, and no forecast of whether or where a film grows, even where the methods agree. A rule that we built on such steps called 22 of 50 published cases of selective deposition rightly (44%), where always saying “no selectivity” gets 25."], "members": [{"member": "amorphous HfO₂ with 6.7 OH per nm²", "r²SCAN+rVV10": -0.91, "rev-vdW-DF2": -0.83, "optB88-vdW": -1.2, "HSE06-D3(BJ)": -1.01, "ωB97M-V": -1.08}]}, {"quantity": "the energy of the fastest reaction's top on the layer with one molecule missing, from the reactants, in eV"}]}